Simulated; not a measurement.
{"series": "O replaced by 2 F, on a rearranged form of fluorinated rutile TiO₂(110), with terminal F and bridging F", "what_changes": "the coverage", "about": "These values are gathered from the members' own records, and the series may have further members that aren't given here. A pair of members is compared in the methods that have both. The methods disagree on it if two put it in opposite orders, each by more than any stated margin, and it's otherwise too close to tell if one is within that margin. Signs are counted likewise. A percentage is null where the mean size is within the margin. Agreement between methods doesn't show that they're right.", "quantities": [{"quantity": "the mean energy of O(surface) + 2 HF(g) → 2 F(surface) + H₂O(g), in eV", "methods_and_checks": ["r²SCAN+rVV10, on the lowest structures that a search on learned potentials and DFT's relaxations found. A mean or a change counts from the starting surface. RPBE, rev-vdW-DF2 and HSE06 are single points on the r²SCAN+rVV10 structures and lattice, and of those only rev-vdW-DF2 has dispersion. The cell keeps the untreated lattice, so a modified layer can be strained. Energies have no zero-point, thermal or spin–orbit terms, and none is a barrier. These values haven't been checked against measurements. The starting surface is a rearranged form, which a search with nothing added found below the surface as it was first made."], "members": [{"member": "0.9 per nm², or 1/6 for each (1×1) cell of the unreconstructed face", "note": "Back bonds broken in the cell, besides those of the atoms that were exchanged: 0. Added atoms that lie beneath a neighbour: 1.", "r²SCAN+rVV10": -1.21, "RPBE": -0.72, "rev-vdW-DF2": -0.99, "HSE06": -0.89}, {"member": "1.7 per nm², or 1/3 for each (1×1) cell of the unreconstructed face", "note": "Back bonds broken in the cell, besides those of the atoms that were exchanged: 1. Added atoms that lie beneath a neighbour: 1. Atoms other than H, N, O, S and halogens that lie over 1.2 Å from the starting places that they best match: 1 Ti (up to 2.3 Å; 1 lifted by over 1.5 Å, and at most 1.9).", "r²SCAN+rVV10": -1.12, "RPBE": -0.88, "rev-vdW-DF2": -0.96, "HSE06": -0.93}, {"member": "2.6 per nm², or 1/2 for each (1×1) cell of the unreconstructed face", "note": "Back bonds broken in the cell, besides those of the atoms that were exchanged: 13 (4 of them to the starting surface's bridging OH, NHₓ or F). Added atoms that lie beneath a neighbour: 4. Atoms other than H, N, O, S and halogens that lie over 1.2 Å from the starting places that they best match: 2 Ti (up to 2.2 Å; 2 lifted by over 1.5 Å, and at most 1.9). New bonds among the surface's own atoms: 6 Ti–F and 3 Ti–O.", "r²SCAN+rVV10": -1.16, "RPBE": -0.93, "rev-vdW-DF2": -0.98, "HSE06": -0.96}, {"member": "3.5 per nm², or 2/3 for each (1×1) cell of the unreconstructed face", "note": "Back bonds broken in the cell, besides those of the atoms that were exchanged: 15 (4 of them to the starting surface's bridging OH, NHₓ or F). Added atoms that lie beneath a neighbour: 3. Atoms other than H, N, O, S and halogens that lie over 1.2 Å from the starting places that they best match: 3 Ti (up to 2.3 Å; 2 lifted by over 1.5 Å, and at most 1.9). New bonds among the surface's own atoms: 6 Ti–F and 4 Ti–O.", "r²SCAN+rVV10": -1.1, "RPBE": -0.89, "rev-vdW-DF2": -0.93, "HSE06": -0.94}, {"member": "5.2 per nm², or 1 for each (1×1) cell of the unreconstructed face", "note": "Back bonds broken in the cell, besides those of the atoms that were exchanged: 12 (3 of them to the starting surface's bridging OH, NHₓ or F). Added atoms that lie beneath a neighbour: 5. Atoms other than H, N, O, S and halogens that lie over 1.2 Å from the starting places that they best match: 4 Ti (up to 2.3 Å; 3 lifted by over 1.5 Å, and at most 1.8). New bonds among the surface's own atoms: 3 Ti–F and 4 Ti–O.", "r²SCAN+rVV10": -1.05, "RPBE": -0.86, "rev-vdW-DF2": -0.89, "HSE06": -0.89}], "agreement": {"margin": 0.03, "all methods": {"on_each_member's_sign": {"agree": 5, "disagree": 0}, "on_each_pair's_order": {"agree": 1, "disagree": 4, "too_close_to_tell": 5}}, "RPBE against r²SCAN+rVV10": {"on_each_member's_sign": {"agree": 5, "disagree": 0}, "on_each_pair's_order": {"agree": 3, "disagree": 4, "too_close_to_tell": 3}, "mean_difference": 0.272, "mean_absolute_difference_as_percent_of_the_mean_size": 24.1, "mean_absolute_difference_in_changes_between_members_as_percent_of_their_mean_size": 165.8}, "rev-vdW-DF2 against r²SCAN+rVV10": {"on_each_member's_sign": {"agree": 5, "disagree": 0}, "on_each_pair's_order": {"agree": 6, "disagree": 0, "too_close_to_tell": 4}, "mean_difference": 0.178, "mean_absolute_difference_as_percent_of_the_mean_size": 15.8, "mean_absolute_difference_in_changes_between_members_as_percent_of_their_mean_size": 36.8}, "HSE06 against r²SCAN+rVV10": {"on_each_member's_sign": {"agree": 5, "disagree": 0}, "on_each_pair's_order": {"agree": 3, "disagree": 3, "too_close_to_tell": 4}, "mean_difference": 0.206, "mean_absolute_difference_as_percent_of_the_mean_size": 18.3, "mean_absolute_difference_in_changes_between_members_as_percent_of_their_mean_size": 94.7}}}, {"quantity": "the rise of the vacuum level over the slab's inside, in eV", "methods_and_checks": ["r²SCAN+rVV10, on the lowest structures that a search on learned potentials and DFT's relaxations found. A mean or a change counts from the starting surface. RPBE, rev-vdW-DF2 and HSE06 are single points on the r²SCAN+rVV10 structures and lattice, and of those only rev-vdW-DF2 has dispersion. The cell keeps the untreated lattice, so a modified layer can be strained. Energies have no zero-point, thermal or spin–orbit terms, and none is a barrier. These values haven't been checked against measurements. The starting surface is a rearranged form, which a search with nothing added found below the surface as it was first made. A rebuilt layer's shift of levels depends on the structure that its search ended in, which all the methods share. In 76 such layers a second search moved it by a mean 22% (0.24 eV) in r²SCAN+rVV10, and by up to 2 eV, with a change of sign. It moved 78 plain overlayers' shifts by a mean 4%, and seven of those by 0.05 to 0.5 eV."], "members": [{"member": "0.9 per nm², or 1/6 for each (1×1) cell of the unreconstructed face", "r²SCAN+rVV10": 0.23, "RPBE": 0.2, "rev-vdW-DF2": 0.2, "HSE06": 0.26}, {"member": "1.7 per nm², or 1/3 for each (1×1) cell of the unreconstructed face", "r²SCAN+rVV10": -0.02, "RPBE": 0.0, "rev-vdW-DF2": -0.01, "HSE06": -0.03}, {"member": "2.6 per nm², or 1/2 for each (1×1) cell of the unreconstructed face", "r²SCAN+rVV10": 0.1, "RPBE": 0.07, "rev-vdW-DF2": 0.07, "HSE06": 0.12}, {"member": "3.5 per nm², or 2/3 for each (1×1) cell of the unreconstructed face", "r²SCAN+rVV10": -0.11, "RPBE": -0.09, "rev-vdW-DF2": -0.1, "HSE06": -0.13}, {"member": "5.2 per nm², or 1 for each (1×1) cell of the unreconstructed face", "r²SCAN+rVV10": 0.35, "RPBE": 0.32, "rev-vdW-DF2": 0.31, "HSE06": 0.4}], "agreement": {"margin": 0.03, "all methods": {"on_each_member's_sign": {"agree": 4, "disagree": 0, "too_close_to_tell": 1}, "on_each_pair's_order": {"agree": 10, "disagree": 0}}, "RPBE against r²SCAN+rVV10": {"on_each_member's_sign": {"agree": 4, "disagree": 0, "too_close_to_tell": 1}, "on_each_pair's_order": {"agree": 10, "disagree": 0}, "mean_difference": -0.01, "mean_absolute_difference_as_percent_of_the_mean_size": 16.0, "mean_absolute_difference_in_changes_between_members_as_percent_of_their_mean_size": 12.8}, "rev-vdW-DF2 against r²SCAN+rVV10": {"on_each_member's_sign": {"agree": 4, "disagree": 0, "too_close_to_tell": 1}, "on_each_pair's_order": {"agree": 10, "disagree": 0}, "mean_difference": -0.016, "mean_absolute_difference_as_percent_of_the_mean_size": 14.8, "mean_absolute_difference_in_changes_between_members_as_percent_of_their_mean_size": 12.0}, "HSE06 against r²SCAN+rVV10": {"on_each_member's_sign": {"agree": 4, "disagree": 0, "too_close_to_tell": 1}, "on_each_pair's_order": {"agree": 10, "disagree": 0}, "mean_difference": 0.014, "mean_absolute_difference_as_percent_of_the_mean_size": 16.0, "mean_absolute_difference_in_changes_between_members_as_percent_of_their_mean_size": 15.4}}}, {"quantity": "the energy to take off TiF₄(g), in eV", "methods_and_checks": ["r²SCAN+rVV10. Each value is one local removal from the lowest structure that a search found, with ligands from within 5 Å. What stays behind was only relaxed, so a value is an upper bound, and can jump by several eV between members with the atom that was within reach and how well its hole heals. All the methods share those structures, so their agreement doesn't make such a jump a trend in etching. None has been checked against a measurement. RPBE, rev-vdW-DF2 and HSE06 are single points on the r²SCAN+rVV10 structures and lattice, and of those only rev-vdW-DF2 has dispersion. The cell keeps the untreated lattice, so a modified layer can be strained. Energies have no zero-point, thermal or spin–orbit terms, and none is a barrier."], "members": [{"member": "0.9 per nm², or 1/6 for each (1×1) cell of the unreconstructed face", "note": "Bonds cut: 5 Ti–O and 5 Ti–F. It had 1 of its 4 ligands, and took 3 from other atoms.", "r²SCAN+rVV10": 2.94, "RPBE": 0.67, "rev-vdW-DF2": 2.28, "HSE06": 1.92}, {"member": "1.7 per nm², or 1/3 for each (1×1) cell of the unreconstructed face", "note": "Bonds cut: 4 Ti–F and 1 Ti–O. It had 4 of its 4 ligands already.", "r²SCAN+rVV10": 2.72, "RPBE": 0.34, "rev-vdW-DF2": 2.01, "HSE06": 1.66}, {"member": "2.6 per nm², or 1/2 for each (1×1) cell of the unreconstructed face", "note": "Bonds cut: 4 Ti–F and 1 Ti–O. It had 4 of its 4 ligands already. With the rest in its lowest known form it would be 1.87 eV in r²SCAN+rVV10.", "r²SCAN+rVV10": 4.05, "RPBE": 1.27, "rev-vdW-DF2": 3.2, "HSE06": 2.81}, {"member": "3.5 per nm², or 2/3 for each (1×1) cell of the unreconstructed face", "note": "Bonds cut: 1 Ti–O and 4 Ti–F. It had 4 of its 4 ligands already. With the rest in its lowest known form it would be 2.06 eV in r²SCAN+rVV10.", "r²SCAN+rVV10": 3.69, "RPBE": 0.88, "rev-vdW-DF2": 2.84, "HSE06": 2.42}, {"member": "5.2 per nm², or 1 for each (1×1) cell of the unreconstructed face", "note": "Bonds cut: 2 Ti–O and 2 Ti–F. It had 4 of its 4 ligands already. With the rest in its lowest known form it would be 1.20 eV in r²SCAN+rVV10.", "r²SCAN+rVV10": 3.0, "RPBE": 0.51, "rev-vdW-DF2": 2.26, "HSE06": 1.83}], "agreement": {"margin": 0.03, "all methods": {"on_each_member's_sign": {"agree": 5, "disagree": 0}, "on_each_pair's_order": {"agree": 9, "disagree": 1}}, "RPBE against r²SCAN+rVV10": {"on_each_member's_sign": {"agree": 5, "disagree": 0}, "on_each_pair's_order": {"agree": 9, "disagree": 1}, "mean_difference": -2.55, "mean_absolute_difference_as_percent_of_the_mean_size": 77.6, "mean_absolute_difference_in_changes_between_members_as_percent_of_their_mean_size": 43.4}, "rev-vdW-DF2 against r²SCAN+rVV10": {"on_each_member's_sign": {"agree": 5, "disagree": 0}, "on_each_pair's_order": {"agree": 9, "disagree": 0, "too_close_to_tell": 1}, "mean_difference": -0.762, "mean_absolute_difference_as_percent_of_the_mean_size": 23.2, "mean_absolute_difference_in_changes_between_members_as_percent_of_their_mean_size": 15.2}, "HSE06 against r²SCAN+rVV10": {"on_each_member's_sign": {"agree": 5, "disagree": 0}, "on_each_pair's_order": {"agree": 9, "disagree": 1}, "mean_difference": -1.15, "mean_absolute_difference_as_percent_of_the_mean_size": 35.1, "mean_absolute_difference_in_changes_between_members_as_percent_of_their_mean_size": 19.9}}}]}